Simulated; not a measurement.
{"property": "ideal tensile strength", "host": "ZrO2", "host_structure": "tetragonal", "load": "tension along [1 0 0]", "series": ["Ideal strengths of tetragonal ZrO2", "The ideal strength of tetragonal crystals in tension along [1 0 0]"], "definition": "The crystal is stretched along [1 0 0], which is z, with its atoms and the other five stresses relaxed. The x axis is along [0 1 0]. The ideal strength is the first peak of the true stress against the engineering strain, along a path that keeps the cell's periodicity and the symmetry that the load leaves. It is an upper bound for a crystal with no defects, and real ones usually fail far below it.", "method": "r²SCAN, PBEsol and RPBE each relaxed the crystal and followed its own path, in VASP 6.6.1 (a patched build), in a cell of 6 atoms with 256 k-points and Gaussian smearing of 0.07 eV. All values are from plane waves to 600 eV and the PAW datasets Zr_sv_GW and O_GW_new. Stresses were corrected for the basis's Pulay stress. An optimiser of ours relaxed whatever the load's symmetry leaves free, until what was left should change the stress by about 1% or 0.02 GPa, though a point, even the peak, can be some 6% high where the crystal is about to give way. The highest point was then nudged, within that symmetry, and relaxed again more tightly. A fall of under 2% or 0.03 GPa isn't counted as a peak. The peak is the highest calculated point, so its strain can be off by half a step, and its stress can be about 2% low. HSE06 is a single point at r²SCAN's peak, on 36 k-points. Its stress is the slope of its energy along that path, with r²SCAN's change to the finer mesh added, so it only estimates its own peak. The runs had no spin. r²SCAN's path was tested near its highest stress, and further back if it was unstable there. The test took the phonons by finite displacements (Phonopy), at the 4 wavevectors of a supercell of 24 atoms with 27 k-points, and long waves in every direction from the elastic constants under that stress. It misses instabilities at other wavevectors, and any that has healed by that strain. Wavevectors are in the conventional cell's reciprocal vectors. A long wave's stiffness isn't given where a phonon at Γ is imaginary. Gaps are those on the k-mesh. There is no spin–orbit coupling, zero-point motion or temperature.", "known_errors": "On the cases calculated so far, the main method missed its check against published measurements, most of them taken from abstracts or at second hand: the limit in tension should be at least the strength of the best whiskers, nanowires and sheets, and was 2.4 times that at the median of 31 axes. But it was over 10% below in 5, mostly fcc metals along [1 1 0], whose measurements are themselves doubtful. Over all, the order was right in 84% of the pairs whose measurements differ by over 30%. In a sample of cases, a finer k-mesh with less smearing moved most peaks by under 1%, but several metals' by up to 7%. Where a curve pauses, the mesh can also decide whether that pause counts as the first peak, and so change the value severalfold. Single points in a second code, our DFT code, on the same structures gave most peak stresses within 2%, and all over 1 GPa within 6%. Where PBEsol's peak was estimated in the same way as HSE06's, as a test, it missed that functional's own by 1% at the median, but by over 10% in a few cases.", "doubts": ["Some of these results are doubtful; see the notes after them."], "peak_stress_GPa": {"r2SCAN": 28.0, "PBEsol": 27.2, "RPBE": 8.8, "HSE06": 27.1}, "agreement": "The methods span 19.2 GPa, or 84% of their mean size.", "strain_at_the_peak_percent": {"r2SCAN": 35.0, "PBEsol": 35.0, "RPBE": 8.1}, "how_the_path_ends": {"r2SCAN, PBEsol and RPBE": "The stress passes through a smooth peak."}, "earlier_instability": "In r²SCAN the path becomes unstable at about 2.1% strain and 4.73 GPa, which is 17% of its highest stress, by a soft phonon at Γ. Beyond that the crystal would leave this path. It may fail there, or turn into a less symmetric form that carries more, which wasn't followed.", "peak_stress_over_modulus_under_this_load_r2SCAN": 0.119, "unstrained_crystal": {"space_group": "P4_2/nmc (137)", "conventional_cell_to_which_the_indices_refer": {"r2SCAN": {"a_ang": 3.601, "c_ang": 5.228}, "PBEsol": {"a_ang": 3.585, "c_ang": 5.179}, "RPBE": {"a_ang": 3.646, "c_ang": 5.373}}, "modulus_under_this_load_from_the_elastic_constants_r2SCAN_GPa": 235, "the_same_from_a_parabola_through_the_path's_first_three_points_r2SCAN_GPa": 236, "structure_r2SCAN": {"cell_ang": [[0.0, 0.0, 3.601], [3.601, 0.0, 0.0], [0.0, 5.228, 0.0]], "atoms_ang": ["Zr 0.000 0.000 0.000", "Zr 1.801 2.614 1.801", "O 1.801 1.029 0.000", "O 1.801 3.643 0.000", "O 0.000 1.585 1.801", "O 0.000 4.198 1.801"]}}, "path_r2SCAN": {"columns": ["strain_percent", "stress_GPa", "energy_meV_per_atom", "volume_change_percent", "strain_along_x_percent", "strain_along_y_percent", "the_Zr–O_bond_that_stretches_most_ang", "gap_eV"], "rows": ["0.0 | 0.0 | 0.0 | 0.0 | 0.0 | 0.0 | 2.399 | 4.59", "1.0 | 2.31 | 0.8 | 0.3 | -0.6 | -0.1 | 2.415 | 4.55", "2.5 | 5.59 | 5.0 | 0.9 | -1.4 | -0.2 | 2.439 | 4.5", "5.0 | 10.4 | 18.8 | 1.9 | -2.7 | -0.2 | 2.487 | 4.4", "7.5 | 14.5 | 40.2 | 3.3 | -4.0 | 0.1 | 2.545 | 4.35", "10.0 | 17.9 | 67.6 | 4.9 | -5.0 | 0.4 | 2.611 | 4.32", "12.5 | 20.1 | 99.4 | 6.9 | -6.1 | 1.2 | 2.694 | 4.31", "15.0 | 21.3 | 134.0 | 9.5 | -7.1 | 2.4 | 2.801 | 4.37", "17.5 | 22.2 | 170.5 | 12.4 | -7.9 | 3.9 | 2.922 | 4.5", "20.0 | 23.2 | 208.9 | 15.7 | -8.7 | 5.5 | 3.04 | 4.64", "22.5 | 24.5 | 249.6 | 18.7 | -9.3 | 6.8 | 3.143 | 4.63", "25.0 | 25.8 | 292.7 | 21.3 | -9.7 | 7.5 | 3.223 | 4.5", "27.5 | 26.9 | 337.8 | 23.6 | -10.1 | 7.8 | 3.279 | 4.38", "30.0 | 27.4 | 384.3 | 25.9 | -10.5 | 8.2 | 3.339 | 4.26", "32.5 | 27.9 | 431.6 | 28.2 | -10.8 | 8.4 | 3.387 | 4.16", "35.0 | 28.0 | 479.2 | 30.3 | -11.0 | 8.5 | 3.427 | 4.06", "37.5 | 27.8 | 526.6 | 32.6 | -11.2 | 8.7 | 3.469 | 3.97", "40.0 | 27.3 | 573.3 | 34.7 | -11.5 | 8.7 | 3.505 | 3.9"]}, "tests_of_stability_r2SCAN": {"columns": ["strain_percent", "lowest_phonon", "stiffness_of_the_softest_long_wave_GPa"], "rows": ["1.0 | 2.26 THz at Γ | 16.4", "2.5 | 1.35i THz at Γ | –", "5.0 | 3.51i THz at Γ | –", "10.0 | 5.22i THz at Γ | –", "17.5 | 4.55i THz at Γ | –", "27.5 | 6.93i THz at Γ | –"]}, "path_PBEsol_strain_percent_and_stress_GPa": "0.0 -0.01; 1.0 2.28; 2.5 5.56; 5.0 10.6; 7.5 14.9; 10.0 18.4; 12.5 20.9; 15.0 22.1; 17.5 22.2; 20.0 22.4; 22.5 23.8; 25.0 25.1; 27.5 26.1; 30.0 26.8; 32.5 27.2; 35.0 27.2; 37.5 26.9; 40.0 26.5", "path_RPBE_strain_percent_and_stress_GPa": "0.0 0.0; 1.0 1.63; 2.5 3.91; 5.0 6.98; 6.2 7.95; 7.5 8.65; 8.1 8.8; 8.8 8.69; 10.0 8.01", "at_the_highest_stress_r2SCAN": {"space_group": "Pmmn (59)", "stresses_xx_yy_zz_yz_xz_xy_GPa_tension_positive": [0.0, -0.01, 28.0, 0.0, 0.0, 0.0], "bonds_in_the_cell_with_their_lengths_unstrained_and_here_ang": ["4 Zr–O: 2.40 to 3.43", "4 Zr–O: 2.07 to 2.50", "4 Zr–O: 2.07 to 1.97", "4 Zr–O: 2.40 to 2.20"], "structure": {"cell_ang": [[0.0, 0.0, 4.862], [3.204, 0.0, 0.0], [0.0, 5.671, 0.0]], "atoms_ang": ["Zr 0.000 -0.361 0.000", "Zr 1.602 3.197 2.431", "O 1.602 0.782 0.000", "O 1.602 3.796 0.000", "O 0.000 2.054 2.431", "O 0.000 4.711 2.431"]}}, "gaps_there_on_HSE06's_mesh_eV": {"HSE06": 5.44, "r2SCAN": 4.3}, "notes_on_the_results": {"doubts": ["The functionals peak at very different strains, so they may not fail in the same way."]}, "run_times": ["r²SCAN relaxation of the crystal, in VASP (6 atoms): 273 s on 16 vCPUs (AMD EPYC).", "r²SCAN relaxations along the path, in VASP, 2 runs (6 atoms): 695 to 1,238 s each on 16 vCPUs (AMD EPYC, Intel Xeon).", "HSE06 single point at the peak, in VASP (6 atoms): 263 s on 32 vCPUs (Intel Xeon).", "r²SCAN single point at the peak, in VASP (6 atoms): 26 s on 16 vCPUs (Intel Xeon).", "r²SCAN phonons and stiffness of the unstrained crystal, in VASP (24 atoms): 477 s on 32 vCPUs (AMD EPYC).", "r²SCAN phonons and stiffness of the strained crystal, in VASP, 6 runs (24 atoms): 561 to 1,266 s each on 32 vCPUs (AMD EPYC, Intel Xeon).", "PBEsol relaxation of the crystal, in VASP (6 atoms): 50 s on 16 vCPUs (AMD EPYC).", "PBEsol relaxations along the path, in VASP (6 atoms): 415 s on 16 vCPUs (AMD EPYC).", "RPBE relaxation of the crystal, in VASP (6 atoms): 67 s on 16 vCPUs (Intel Xeon).", "RPBE relaxations along the path, in VASP (6 atoms): 296 s on 16 vCPUs (AMD EPYC)."]}